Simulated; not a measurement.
{"title": "C dissolved in Hf, between its sites and at its vacancies", "series": ["C in elemental metals, at vacancies", "C in elemental metals, between the sites", "Light impurities in Hf, at vacancies", "Light impurities in Hf, between the sites"], "method": "Plane-wave PAW DFT in VASP 6.6.1, in a neutral periodic cell of the ideal crystal, of fixed size, with no spin–orbit coupling. The supercells have no spin, though PBEsol tested the guest's main structures for a moment. The learned potentials PET-MAD-S 1.6 and PET-OMat-S 1.0 proposed structures and shaped the optimiser's steps, and give none of the values. r²SCAN relaxed them with quicker settings: a coarse 2×2×2 k-mesh, a smearing of 0.2 eV, a cutoff of 400 eV, and softer PAW datasets, some with fewer semicore shells. Those also gave the guest's force constants, by central differences with the host held still. Its final energies are single points at 500 eV, with the recommended or harder datasets, on a 5×5×4 mesh in the coarse mesh's density (Harris's energy), extrapolated from a smearing of 0.1 eV to none. For those each structure was given any symmetry that it had within 0.1 Å, and stretched to those datasets' lattice, which was relaxed at 800 eV. r²SCAN+rVV10, PBEsol and RPBE gave single points at those structures on the coarse mesh, stretched to each one's own lattice (for r²SCAN+rVV10 only to first order, by the pressure), and take r²SCAN's correction for the mesh and its force constants. Each relaxed its own gases and elements.", "search": "Each potential relaxed the guest from starts all over the crystal and within 2.8 Å of each vacancy, and shook the lowest forms. r²SCAN screened the unlike low ones by single points, and relaxed the likeliest. A lower form can be missed, and the guest meets no other defect or guest. Twenty random cases were searched again, harder and from another seed but with the same potentials. They gave no lower interstitial, and one trap that was 0.04 eV lower. ", "definitions": "A solution energy is that of putting one guest atom in the crystal, in the lowest form found, and is positive where that costs energy. It's static unless it has the zero-point energies, of the guest and the gas alone. At a vacancy the guest may take the empty site or lie beside it, and the removed atom joins the host. A binding energy is that gained when an interstitial guest meets a vacancy that is already there. A solubility is the guests per host atom in equilibrium with 1 bar of each named gas, for an ideal gas and guests that don't meet. Above about −2 it only says how far the guest's activity must fall for the solution to be dilute, and any compound that the guest forms with the host would cap it. Values at a temperature count the guest's own harmonic vibrations and its equivalent places, but not the host's vibrations, expansion, melting or changes of phase, which can be worth a decade or two. A relaxation volume is the defect's swelling of the crystal at a fixed shape: the rise in the cell's pressure times its volume, over the bulk modulus for an even scaling of the perfect crystal. A free crystal's can differ much where the crystal is anisotropic or its atoms shift under pressure, and a small one even in sign. The strain energy is roughly what the even swelling would release, and hasn't been taken off.", "known_errors": "The main method was set against measurements of B, C, N or O in metals, few of which are the metals of chips: 4 heats of solution were off by 35% on average (0.32 eV, at worst 0.76, and 1 too high), and their changes between hosts by 29%, with the right sign in 3 of the 3 large ones; 3 heats of solution under −2 eV were off by 3% on average (0.18 eV, at worst 0.25, and 2 too high), and their changes between hosts by 15%, with the right sign in 2 of the 2 large ones; 3 solubilities were off by 1.6 decades on average (at worst 1.6, and 1 too high). That missed our marks for the heats of solution. Any other quantity here is unchecked. In tests, a still finer mesh moved solution and binding energies by up to 0.07 eV (6%) in eight cases, harder datasets at 600 eV by up to 0.04 eV (1%) in six, and a self-consistent density moved five solution energies by up to 0.03 eV (1%). Seventeen metals' vacancies were within 3% of a second program's. The fine mesh's own correction can be 0.6 eV (20 to 60%), so the other methods, which borrow it, aren't wholly independent. The cell's size wasn't tested. Relaxation volumes come from the coarse mesh, and were up to 12% off for five interstitials, and probably about 20% for copper's vacancy, though one doubtful test gave 50%.", "host": {"name": "Hf", "structure": "hexagonal close-packed", "space_group": "P6_3/mmc (194)", "r²SCAN lattice constants, Å": [3.193, 3.193, 5.037], "r²SCAN bulk modulus, under a uniform stretch with no relaxation, GPa": 114, "supercell": "96 sites, about 13 Å or more from their images"}, "forms": {"as an interstitial": {"solution energy, eV": {"from diamond": {"static": {"r²SCAN": -2.16, "r²SCAN+rVV10": -2.15, "PBEsol": -1.8, "RPBE": -1.88}}, "from CH₄, leaving H₂": {"static": {"r²SCAN": -0.81, "r²SCAN+rVV10": -0.93, "PBEsol": -0.5, "RPBE": -0.44}, "with zero-point energies": {"r²SCAN": -1.37, "r²SCAN+rVV10": -1.48, "PBEsol": -1.05, "RPBE": -0.98}}}, "agreement": "r²SCAN, r²SCAN+rVV10, PBEsol and RPBE put the static solution energy from diamond from -2.16 to -1.80 eV, a spread of 17% of r²SCAN's value.", "log₁₀ of the solubility in this form": {"under CH₄ and H₂": {"100 °C": {"r²SCAN": 21.6, "r²SCAN+rVV10": 23.1, "PBEsol": 17.2, "RPBE": 16.2}, "400 °C": {"r²SCAN": 14.3, "r²SCAN+rVV10": 15.1, "PBEsol": 11.9, "RPBE": 11.3}, "800 °C": {"r²SCAN": 11.2, "r²SCAN+rVV10": 11.7, "PBEsol": 9.6, "RPBE": 9.3}}}, "r²SCAN's lowest form": {"form": "The guest lies 2.23 Å from the nearest site, which is one of Hf.", "guest's nearest atoms' distances, Å": {"Hf": [2.24, 2.24, 2.24, 2.24, 2.24, 2.24]}, "guest's Bader charge, e": -2.22, "guest's Bader volume, Å³": 13.0, "quanta of the guest's vibrations, meV": [72, 72, 72], "relaxation volume, Å³": 7.2, "strain energy of the fixed cell, eV": 0.01, "atoms around the guest (x y z from it, Å)": "Hf 0.00 1.83 -1.29; Hf -1.58 -0.91 -1.29; Hf 1.58 -0.91 -1.29; Hf -1.58 0.91 1.29; Hf 1.58 0.91 1.29; Hf 0.00 -1.83 1.29; Hf -3.22 1.86 -1.29; Hf 3.22 1.86 -1.29"}}, "at a vacancy": {"lone vacancy's formation energy, eV": {"r²SCAN": 2.55, "r²SCAN+rVV10": 2.66, "PBEsol": 2.36, "RPBE": 2.25}, "solution energy, with the making of the vacancy, eV": {"from diamond": {"static": {"r²SCAN": 0.45, "r²SCAN+rVV10": 0.58, "PBEsol": 0.62, "RPBE": 0.43}}, "from CH₄, leaving H₂": {"static": {"r²SCAN": 1.8, "r²SCAN+rVV10": 1.8, "PBEsol": 1.91, "RPBE": 1.87}, "with zero-point energies": {"r²SCAN": 1.24, "r²SCAN+rVV10": 1.24, "PBEsol": 1.36, "RPBE": 1.33}}}, "binding energy, eV": {"static": {"r²SCAN": -0.06, "r²SCAN+rVV10": -0.06, "PBEsol": -0.05, "RPBE": -0.06}, "with zero-point energies": {"r²SCAN": -0.06, "r²SCAN+rVV10": -0.06, "PBEsol": -0.05, "RPBE": -0.06}}, "agreement": "r²SCAN, r²SCAN+rVV10, PBEsol and RPBE put the static binding energy from -0.06 to -0.05 eV, a spread of 17% of r²SCAN's value.", "note": "The guest is hardly bound, or repelled, at the places tried near that vacancy, and one further off may bind it more.", "log₁₀ of the solubility in this form, with vacancies in equilibrium": {"under CH₄ and H₂": {"100 °C": {"r²SCAN": -12.9, "r²SCAN+rVV10": -12.9, "PBEsol": -14.6, "RPBE": -14.2}, "400 °C": {"r²SCAN": -4.5, "r²SCAN+rVV10": -4.5, "PBEsol": -5.4, "RPBE": -5.2}, "800 °C": {"r²SCAN": -0.3, "r²SCAN+rVV10": -0.3, "PBEsol": -0.9, "RPBE": -0.8}}}, "in r²SCAN": {"form": "The guest lies 2.2 Å from the nearest site, which is one of Hf. Site with no atom of its own within 0.7 Å: Hf (5.2 Å from the guest).", "guest's nearest atoms' distances, Å": {"Hf": [2.23, 2.23, 2.24, 2.24, 2.24, 2.24]}, "guest's Bader charge, e": -2.22, "guest's Bader volume, Å³": 13.0, "quanta of the guest's vibrations, meV": [70, 72, 72], "relaxation volume, Å³": -1.1, "strain energy of the fixed cell, eV": 0.0, "atoms around the guest (x y z from it, Å)": "Hf -0.01 -1.82 1.30; Hf 1.57 0.91 1.30; Hf -1.60 -0.90 -1.27; Hf -0.02 1.84 -1.27; Hf -1.59 0.92 1.29; Hf 1.58 -0.91 -1.30; Hf 3.21 -1.85 1.22; Hf 3.21 1.86 -1.25"}}}, "run_times": ["a perfect crystal, relaxed in r²SCAN in VASP, 4 runs (2 atoms): 68 to 262 s each on 32 vCPUs (AMD EPYC).", "a perfect crystal, relaxed in PBEsol in VASP, 3 runs (2 atoms): 49 to 167 s each on 32 vCPUs (AMD EPYC).", "a perfect crystal, relaxed in RPBE in VASP, 3 runs (2 atoms): 35 to 115 s each on 32 vCPUs (AMD EPYC, Intel Xeon).", "a perfect crystal, relaxed in r²SCAN+rVV10 in VASP, 3 runs (2 atoms): 68 to 178 s each on 32 vCPUs (AMD EPYC).", "a reference gas, relaxed in r²SCAN in VASP, with its vibrations, 2 runs (2 to 5 atoms): 197 to 443 s each on 16 vCPUs (AMD EPYC).", "a reference gas, relaxed in PBEsol in VASP, with its vibrations, 2 runs (2 to 5 atoms): 195 to 223 s each on 16 vCPUs (AMD EPYC).", "a reference gas, relaxed in RPBE in VASP, with its vibrations, 2 runs (2 to 5 atoms): 90 to 269 s each on 16 vCPUs (AMD EPYC, Intel Xeon).", "a reference gas, relaxed in r²SCAN+rVV10 in VASP, with its vibrations, 2 runs (2 to 5 atoms): 550 to 2,214 s each on 16 vCPUs (AMD EPYC).", "single points in r²SCAN and r²SCAN+rVV10 in VASP, with Bader charges by critic2, and r²SCAN's levels on the fine mesh, 6 runs (95 to 97 atoms): 4,509 to 9,949 s each on 32 vCPUs (AMD EPYC, Intel Xeon).", "a PBEsol single point in VASP, on the coarse mesh, 6 runs (95 to 97 atoms): 1,349 to 2,407 s each on 16 vCPUs (AMD EPYC, Intel Xeon).", "a RPBE single point in VASP, on the coarse mesh, 6 runs (95 to 97 atoms): 1,278 to 3,058 s each on 16 vCPUs (AMD EPYC, Intel Xeon).", "a search for forms and paths with the learned potential PET-MAD-S 1.6, which only proposes structures (97 atoms): 323 s on 8 vCPUs (AMD EPYC).", "a search for forms and paths with the learned potential PET-OMat-S 1.0, which only proposes structures (97 atoms): 447 s on 8 vCPUs (AMD EPYC).", "the choice of the next runs, with any further paths from the learned potential PET-MAD-S 1.6, 6 runs: 2 to 311 s each on 4 vCPUs (AMD EPYC, Intel Xeon).", "a r²SCAN single point in VASP, to screen a proposed structure, 16 runs (95 to 97 atoms): 870 to 5,358 s each on 16 vCPUs (AMD EPYC, Intel Xeon).", "a r²SCAN relaxation in VASP, with the guest's force constants, 3 runs (96 to 97 atoms): 2,852 to 4,390 s each on 32 vCPUs (AMD EPYC, Intel Xeon).", "a r²SCAN search for a saddle in VASP, with the guest's force constants and a descent to its ends, 2 runs (97 atoms): 7,880 to 7,986 s each on 32 vCPUs (AMD EPYC).", "PBEsol single points in VASP, with and without spin, 3 runs (96 to 97 atoms): 2,152 to 3,506 s each on 16 vCPUs (AMD EPYC).", "a search for single sites' forms with the learned potential PET-MAD-S 1.6, which only proposes structures (95 atoms): 91 s on 4 vCPUs (AMD EPYC).", "a search for single sites' forms with the learned potential PET-OMat-S 1.0, which only proposes structures (95 atoms): 78 s on 4 vCPUs (AMD EPYC).", "a r²SCAN relaxation in VASP (95 atoms): 1,118 s on 32 vCPUs (AMD EPYC).", "a search for the guest's forms at a vacancy with the learned potential PET-MAD-S 1.6, which only proposes structures (96 atoms): 215 s on 8 vCPUs (AMD EPYC).", "a search for the guest's forms at a vacancy with the learned potential PET-OMat-S 1.0, which only proposes structures (96 atoms): 138 s on 8 vCPUs (AMD EPYC)."]}